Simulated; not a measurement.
{"what": "One Ar atom of 50 eV hits a monolayer of WSe₂, along the normal, as an ion from a plasma would", "aimed_at": "a point 0.1 Å from the middle of the widest gap between the top atoms", "series": "Other records change one of the energy, the projectile, the angle, the aim and the surface.", "method": "Born–Oppenheimer dynamics on r²SCAN forces from plane-wave PAW DFT in VASP, at a cutoff of 400 eV, with the PAW files Se_GW, W_sv_GW and Ar_GW, the Γ point, Gaussian smearing of 0.08 eV and no dipole correction. Our script moved the atoms by velocity Verlet, with a varying time step. The slab was relaxed in r²SCAN, to forces of 0.03 eV/Å, and starts at rest, with no thermal or zero-point motion. The Ar arrives as a neutral atom with 50 eV far from the surface, and stands for an ion that has been neutralised on its way in. Atoms over 6.8 Å to the side of the first contact have a weak friction, which takes up what would have spread sideways, unless the projectile has touched them or they're off their sites. Spin-polarised states are tried as atoms come loose. They're also tried every 70 steps while a bond is broken. If a trial's state is lower, and the atom or group that gains the moment is loose, that gets the difference back as motion, having been pulled back by too high a state. Otherwise the difference is lost. Whatever comes clear of the slab is taken out of the cell, and its energy is corrected for the rest of its way by calculating it and the slab apart. The run ends 60 fs after the last atom had 1 eV or was on its way out, or at a limit of time or steps. It goes on for up to 510 fs after the hardest collision while a halogen, or a projectile heavier than He, is driven in and most of the energy is potential, since it may then rebound. If a bond has changed, or the slab has gained or lost an atom, it's then relaxed with its back held, which is a sudden quench.", "surface": "The sheet has the bulk crystal's lattice, and hangs free. For this impact it was repeated sideways, to 1.94 times the area. The cell is W₃₁Se₆₂, over 292 Å², and 3.3 Å thick.", "known_errors": "This is one trajectory, and no yield or mean. The first collision changes smoothly with the aim and the energy, but what leaves and what damage stays can change wholly with a shift of a few tenths of an Å, as a real surface's vibrations would bring. The surface is undamaged, where one under a plasma is soon disordered. The electrons stay in their ground state, so an ion's neutralisation energy and any heating of the electrons are left out. Along the part of its path that lies no more than 1 Å outside the slab, Lindhard and Scharff's formula puts the projectile's loss to them at 4.4 eV (9% of its energy), which is only a rough guide for so slow an atom, and ignores the slab's gap, which should lessen it. The usual cells' sizes and frictions were tested with the learned potential NEP89 and a ZBL repulsion, on 780 impacts of Ar at 25 to 75 eV on 13 surfaces, against cells of about 800 to 1,500 atoms, which for the amorphous ones were wider but no deeper. The projectile's fate was the same in 97%, and the energy that it kept differed by a mean 0.4% of the impact's. Where either cell lost an atom off its top, both lost as many in about 70%. The counts of broken bonds differed by 28% of their mean. The sheet has no substrate, which would stiffen it, and could catch or send back what passes through. This sort of impact hasn't been checked against measurements.", "depths": "Depths count down from the host's top, which is the highest atom of its own elements in the slab at rest, outside any loose molecule, and are negative above that. Bonds are judged by distance.", "first_atoms_near_the_line_of_flight_in_r²SCAN": [{"atom": "Se", "depth_Å": 0.0, "off_the_line_by_Å": 1.81, "bonded_to": "3 W", "its_shortest_bond_Å": 2.53, "Bader_charge_e": -0.57}, {"atom": "Se", "depth_Å": 0.0, "off_the_line_by_Å": 1.94, "bonded_to": "3 W", "its_shortest_bond_Å": 2.53, "Bader_charge_e": -0.57}, {"atom": "Se", "depth_Å": 0.0, "off_the_line_by_Å": 1.97, "bonded_to": "3 W", "its_shortest_bond_Å": 2.53, "Bader_charge_e": -0.57}, {"atom": "W", "depth_Å": 1.67, "off_the_line_by_Å": 1.84, "bonded_to": "6 Se", "its_shortest_bond_Å": 2.53, "Bader_charge_e": 1.14}], "outcome_in_r²SCAN": "The Ar goes right through the slab, and keeps 25.51 eV (51.0% of its energy). Nothing else leaves within 475 fs. No bond is left broken or new.", "the_trajectory_in_r²SCAN": {"fs": 475, "steps": 149, "its_closest_approaches_Å": {"Se": 1.91, "W": 1.91}, "what_came_clear": [{"what": "Ar", "through": "the back", "clear_after_fs": 92, "kinetic_energy_far_away_eV": 25.51, "degrees_from_the_normal": 1, "turned_by_degrees": 1, "cost_of_the_rest_of_its_way_when_taken_out_eV": 0.03}], "greatest_kinetic_energy_of_one_of_the_slab's_atoms_eV": {"Se": {"in_the_trajectory": 2.53, "from_a_head-on_collision_of_two_free_atoms": 44.62}, "W": {"in_the_trajectory": 1.58, "from_a_head-on_collision_of_two_free_atoms": 29.33}}, "where_the_energy_is_at_the_end_eV": {"the_motion_of_all_that_left": 25.51, "the_motion_of_all_that_stayed": 10.34, "potential_energy": 11.09, "taken_up_by_friction": 3.01, "lost_by_the_total's_error": 0.05}, "some_steps": {"columns": ["fs", "the projectile's depth, Å", "its kinetic energy, eV", "its nearest atom, Å", "the slab's kinetic energy, eV", "the potential energy, eV"], "rows": [[0.8, -3.42, 50.02, "Se 3.87", 0.0, -0.02], [5.0, -2.77, 49.9, "Se 3.31", 0.0, 0.11], [9.2, -2.12, 49.08, "Se 2.79", 0.0, 0.93], [13.5, -1.47, 45.92, "Se 2.34", 0.03, 4.05], [18.0, -0.83, 38.37, "Se 2.02", 0.32, 11.33], [19.9, -0.57, 34.41, "Se 1.94", 0.68, 14.94], [23.0, -0.19, 29.1, "Se 1.91", 1.75, 19.19], [28.7, 0.46, 25.55, "Se 2.07", 4.54, 19.92], [40.7, 1.75, 21.97, "W 1.91", 6.49, 21.54], [61.7, 3.69, 17.36, "Se 2.11", 12.24, 20.38], [80.5, 5.65, 25.41, "Se 3.30", 9.88, 14.69], [92.2, 6.95, 25.54, "Se 4.34", 7.33, 17.14], [135.6, null, null, null, 7.98, 16.41], [474.7, null, null, null, 10.33, 11.09]]}}, "the_hardest_collision": {"about": "The step with the greatest force on the projectile, before anything had left. Its potential energy counts from the slab at rest and the projectile far away, and is a single point in each method on r²SCAN's structures.", "fs": 19.9, "depth_Å": -0.57, "nearest_atom": "Se", "distance_Å": 1.94, "r²SCAN_force_eV_per_Å": 15.9, "the_projectile's_kinetic_energy_eV": 34.41, "potential_energy_eV": {"r²SCAN": 14.94, "r²SCAN+rVV10": 14.75, "PBEsol": 13.78, "RPBE": 15.32}, "the_methods'_spread": "1.54 eV, which is 3% of the impact's energy"}, "starting_structure": {"about": "36 atoms at and beneath the first contact, relaxed in r²SCAN. All places are in Cartesian Å, with x and y from the aim, and z from the host's top. The line of flight crosses x = y = 0 at z = -1.67.", "cell": [[11.55, -14.289, 0.0], [6.6, 17.147, 0.0], [0.0, 0.0, 17.3]], "r²SCAN_gap_on_these_k-points_eV": 2.23, "atoms": ["Se 1.56 0.92 0.00", "Se -0.09 -1.94 0.00", "Se -1.74 0.92 0.00", "Se 3.21 -1.94 0.00", "Se -0.09 3.78 0.00", "Se -3.39 -1.94 0.00", "Se 4.86 0.92 0.00", "Se 3.21 3.78 0.00", "Se 1.56 -4.80 0.00", "Se -3.39 3.78 0.00", "Se -1.74 -4.80 0.00", "Se -5.04 0.92 0.00", "W 1.56 -0.99 -1.67", "W -0.09 1.87 -1.67", "W -1.74 -0.99 -1.67", "W 3.21 1.87 -1.67", "W -0.09 -3.84 -1.67", "W -3.39 1.87 -1.67", "W 4.86 -0.99 -1.67", "W 1.56 4.73 -1.67", "W 3.21 -3.84 -1.67", "W -1.74 4.73 -1.67", "W -3.39 -3.84 -1.67", "W -5.04 -0.99 -1.67", "Se 1.56 0.92 -3.33", "Se -0.09 -1.94 -3.33", "Se -1.74 0.92 -3.33", "Se 3.21 -1.94 -3.33", "Se -0.09 3.78 -3.33", "Se -3.39 -1.94 -3.33", "Se 4.86 0.92 -3.33", "Se 3.21 3.78 -3.33", "Se 1.56 -4.80 -3.33", "Se -3.39 3.78 -3.33", "Se -1.74 -4.80 -3.33", "Se -5.04 0.92 -3.33"]}, "run_times": ["r²SCAN relaxation in VASP (93 atoms): 1,131 s on 32 vCPUs (AMD EPYC).", "single points of a free atom or molecule in VASP, in several spin states (r²SCAN) (1 atoms): 32 s on 16 vCPUs (AMD EPYC).", "a leg of a r²SCAN trajectory in VASP, 3 runs (94 atoms): 2,216 to 7,308 s each on 32 vCPUs (AMD EPYC, Intel Xeon).", "single points in VASP (r²SCAN, r²SCAN+rVV10, PBEsol, RPBE), 2 runs (93 to 94 atoms): 369 to 635 s each on 32 vCPUs (AMD EPYC, Intel Xeon).", "single points of a free atom or molecule in VASP, in several spin states (r²SCAN, r²SCAN+rVV10, PBEsol, RPBE) (1 atoms): 54 s on 16 vCPUs (AMD EPYC).", "r²SCAN single point in VASP, with Bader's charges by critic2 (93 atoms): 375 s on 32 vCPUs (Intel Xeon)."]}